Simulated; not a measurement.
{"material": "amorphous Si₆₀Sr₄₀ oxynitride with 8% N", "family": "silicate, aluminate and oxynitride glasses", "design": {"Al": 0, "Mg": 0, "Sr": 40, "La": 0, "Y": 0, "Sc": 0, "Ta": 0, "Ti": 0, "nitrogen": 8}, "nominal_atomic_percent": {"Si": 23.64, "Sr": 15.76, "O": 55.76, "N": 4.85}, "method": "One small cell of this glass, which a learned potential quenched from the melt. r²SCAN in the DFT code relaxed the atoms without spin, in a cell whose volume the potential had set, and HSE06 was run on the result. A gap lies between a cell's highest filled and lowest empty levels at Γ, so tail and defect states count. The formation energy is from the elements' crystals and O₂ and N₂ molecules, with no correction. The quench is many orders of magnitude faster than any real melt's, and the glass has no hydrogen or pores, so a deposited film may be denser or lighter. This composition may crystallise, unmix or lose nitrogen when it is really melted.", "check_against_measurements": "None of these values has been checked against measurements.", "atoms_in_the_cell": {"N": 4, "O": 45, "Si": 19, "Sr": 13}, "shows_crystalline_order": false, "formation_energy_ev_per_atom": -2.932, "r2scan_gap_ev": 3.611, "hse06_gap_ev": 4.521, "relaxation": {"converged": true, "steps": 7, "energy_change_ev": -0.139, "largest_force_left_ev_per_angstrom": 0.038}, "structure_from_the_learned_potential": {"cubic_cell_side_angstrom": 10.665, "positions_angstrom": {"N": [[4.602, 6.003, 2.122], [9.752, 0.117, 2.152], [3.095, 1.582, 7.856], [7.14, 8.548, 6.274]], "O": [[0.471, 4.206, 4.795], [9.999, 4.752, 2.56], [9.828, 1.635, 8.96], [4.946, 2.28, 9.733], [8.515, 8.637, 3.274], [1.992, 4.572, 2.472], [6.942, 0.198, 1.438], [0.611, 10.36, 6.12], [7.999, 1.795, 3.269], [1.466, 7.89, 5.999], [6.589, 7.964, 0.282], [3.047, 0.812, 10.479], [3.863, 1.426, 5.234], [6.29, 6.504, 4.364], [2.151, 8.909, 0.176], [9.764, 8.351, 7.021], [1.267, 8.805, 8.448], [6.533, 4.152, 3.082], [0.571, 2.31, 3.029], [9.262, 8.541, 0.643], [5.984, 6.256, 7.005], [2.416, 6.81, 3.749], [0.325, 8.266, 2.604], [8.579, 6.403, 10.075], [8.616, 2.108, 0.68], [4.19, 9.943, 1.642], [4.552, 8.698, 5.199], [4.13, 4.807, 4.239], [8.542, 10.636, 7.244], [0.524, 1.757, 0.478], [8.419, 6.024, 5.855], [7.229, 1.576, 8.758], [8.863, 2.543, 6.707], [6.774, 4.136, 9.144], [7.956, 8.814, 8.977], [0.933, 4.558, 7.896], [3.568, 5.218, 8.067], [1.947, 6.439, 9.671], [3.921, 8.225, 8.985], [9.915, 4.028, 10.272], [5.513, 2.592, 7.123], [5.277, 10.618, 7.007], [6.367, 10.47, 4.557], [1.796, 0.14, 2.062], [2.538, 3.521, 9.794]], "Si": [[2.391, 8.087, 9.41], [9.939, 2.445, 10.39], [0.483, 1.09, 1.945], [8.605, 1.479, 7.878], [9.641, 9.028, 2.188], [8.325, 9.017, 7.41], [0.624, 3.963, 3.209], [2.207, 4.869, 8.805], [8.076, 7.895, 10.364], [5.756, 9.598, 5.772], [4.363, 1.388, 6.766], [2.822, 10.248, 0.876], [0.681, 8.947, 6.917], [5.509, 5.351, 3.41], [6.982, 6.798, 5.89], [6.09, 2.777, 8.649], [3.301, 2.078, 9.418], [3.194, 5.618, 3.025], [8.248, 1.007, 1.874]], "Sr": [[9.166, 4.976, 8.099], [5.655, 10.207, 9.987], [10.515, 6.761, 4.589], [5.34, 6.243, 9.314], [7.788, 4.48, 0.86], [3.644, 6.555, 6.088], [1.171, 2.352, 6.447], [5.424, 1.61, 3.319], [6.043, 8.584, 2.64], [0.271, 6.336, 0.837], [2.415, 9.293, 4.133], [8.818, 10.612, 4.766], [8.476, 3.802, 4.579]]}}, "structure_relaxed_by_dft": {"cubic_cell_side_angstrom": 10.665, "positions_angstrom": {"N": [[4.574, 6.033, 2.153], [9.727, 0.104, 2.144], [3.12, 1.594, 7.903], [7.16, 8.555, 6.232]], "O": [[0.45, 4.155, 4.788], [9.994, 4.732, 2.541], [9.83, 1.643, 8.917], [4.964, 2.376, 9.75], [8.459, 8.664, 3.228], [2.0, 4.525, 2.504], [6.932, 0.163, 1.388], [0.613, 10.429, 6.153], [7.964, 1.802, 3.216], [1.486, 7.952, 5.978], [6.615, 7.97, 0.28], [3.098, 0.873, 10.536], [3.846, 1.438, 5.269], [6.299, 6.508, 4.354], [2.166, 8.96, 0.169], [9.798, 8.378, 7.014], [1.32, 8.834, 8.424], [6.531, 4.178, 3.079], [0.53, 2.288, 3.008], [9.287, 8.506, 0.639], [5.988, 6.274, 7.001], [2.357, 6.749, 3.786], [0.301, 8.249, 2.627], [8.601, 6.373, 10.101], [8.614, 2.078, 0.643], [4.159, 9.945, 1.693], [4.575, 8.698, 5.175], [4.136, 4.803, 4.275], [8.522, 10.624, 7.243], [0.517, 1.736, 0.449], [8.416, 6.013, 5.845], [7.228, 1.561, 8.767], [8.84, 2.499, 6.673], [6.841, 4.14, 9.114], [7.973, 8.747, 8.949], [0.944, 4.587, 7.9], [3.589, 5.213, 8.097], [1.931, 6.468, 9.673], [3.94, 8.221, 9.01], [9.922, 4.0, 10.257], [5.524, 2.582, 7.135], [5.264, 10.602, 7.021], [6.356, 10.519, 4.569], [1.779, 0.145, 2.067], [2.518, 3.553, 9.819]], "Si": [[2.408, 8.116, 9.417], [9.934, 2.421, 10.354], [0.456, 1.075, 1.92], [8.588, 1.461, 7.868], [9.624, 9.012, 2.182], [8.34, 9.004, 7.387], [0.605, 3.94, 3.202], [2.217, 4.895, 8.818], [8.1, 7.878, 10.362], [5.753, 9.616, 5.769], [4.363, 1.386, 6.791], [2.826, 10.29, 0.887], [0.711, 9.004, 6.912], [5.492, 5.36, 3.419], [6.983, 6.794, 5.881], [6.114, 2.793, 8.644], [3.322, 2.137, 9.452], [3.183, 5.593, 3.06], [8.215, 0.992, 1.836]], "Sr": [[9.178, 4.98, 8.103], [5.647, 10.167, 9.922], [10.564, 6.73, 4.631], [5.354, 6.232, 9.336], [7.808, 4.432, 0.874], [3.644, 6.564, 6.124], [1.222, 2.308, 6.476], [5.359, 1.648, 3.351], [6.013, 8.579, 2.642], [0.274, 6.325, 0.838], [2.427, 9.231, 4.073], [8.773, 10.628, 4.739], [8.44, 3.792, 4.599]]}}, "run_times": ["a learned potential's quench at 7 K/ps in LAMMPS, 4 melts to a run, 4 runs (399 to 401 atoms): 2,078 to 3,689 s each on 4 vCPUs (AMD EPYC, Intel Xeon).", "a learned potential's quench of 6 small cells in LAMMPS (81 atoms): 128 s on 4 vCPUs (AMD EPYC).", "r²SCAN relaxation, 6 runs (79 to 81 atoms): 42 to 92 s each on 16 vCPUs (Intel Xeon).", "r²SCAN single point, 6 runs (79 to 81 atoms): 9 to 19 s each on 16 vCPUs (Intel Xeon).", "HSE06 single point, 6 runs (79 to 81 atoms): 11 to 42 s each on 16 vCPUs (AMD EPYC, Intel Xeon)."]}